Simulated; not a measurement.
{"formula": "AgTiPS5", "space_group": "P-1", "property": "orbital make-up of the electronic states", "method": {"name": "r²SCAN+rVV10, with Löwdin's projections of the states", "program": "our DFT code", "known_error": "In our tests on 61 crystals, our DFT code and VASP agreed within 0.05 eV on a centre and 1 point on a share nine times in ten, but another choice of orbitals often changes a share by 10 to 60% of itself, and typically moves a centre by 0.1 eV, or by 0.3 for an early metal's d and 0.7 for a metal's p."}, "notes": ["Our DFT code projects the states on free atoms' orbitals, made orthogonal by Löwdin's method, and our own script averages over energy, so counts and shares are approximate.", "A shell's centre is the mean energy of the middle 80% of its filled states, over all its element's atoms, and its marks are the means around their 10% and 90% points. Its count includes its share of the bonds, so a formally empty shell has one too.", "Energies are from the valence-band top, and states are counted down to −12 eV, or −17 for Ti 3d, P 3p and S 3p. A shell may have gaps between its marks, so its centre is a mean and needn't be a level. Weight in a distant band can pull a mark far out, and the centre too.", "The shares of the highest filled and the lowest empty state are means over any states that are degenerate with them. Those within 0.3 eV can differ, since a flatter band nearby can outweigh that state.", "The rest of the states lies in shells that aren't named, such as most elements' outer s, or in no orbital, as between the atoms. Most metals' empty p shells aren't projected on, so their neighbours' counts and shares take in part of that weight.", "The remaining notes are on the crystal's structure and ground state.", "r²SCAN+rVV10 puts Cu's and Ag's filled d levels too high, so such a compound's gap is typically 0.6 to 1.1 eV too narrow, and can close."], "structure": {"cell": {"a": 7.165, "b": 6.965, "c": 15.12, "alpha": 78.57, "beta": 89.7, "gamma": 77.27}, "sites": [["Ag", "2i", 0.0471, 0.2824, 0.3679], ["Ag", "2i", 0.4467, 0.7542, 0.8471], ["Ti", "2i", 0.2258, 0.4987, 0.5], ["Ti", "2i", 0.2731, 0.5024, -0.0002], ["P", "2i", 0.0648, 0.2019, 0.1395], ["P", "2i", 0.461, 0.6693, 0.6352], ["S", "2i", 0.0024, 0.4855, 0.8853], ["S", "2i", 0.0517, 0.2484, 0.5393], ["S", "2i", 0.0986, 0.0426, 0.2637], ["S", "2i", 0.1486, 0.859, 0.9355], ["S", "2i", 0.273, 0.5259, 0.3375], ["S", "2i", 0.2813, 0.4701, 0.6635], ["S", "2i", 0.3037, 0.1447, 0.0621], ["S", "2i", 0.4111, 0.9104, 0.6885], ["S", "2i", 0.4426, 0.7535, 0.4961], ["S", "2i", 0.4749, 0.6143, 0.0899]], "relaxed_in": "r²SCAN+rVV10", "starting_structure": "a guess, made by putting other elements into another crystal's structure, and relaxing or resizing it with learned potentials"}, "values": {"filled_shells": {"Ag 4d": {"electrons_per_atom": 9.7, "centre_eV": -3.31, "lower_mark_eV": -4.5, "upper_mark_eV": -1.3}, "Ti 3d": {"electrons_per_atom": 2.6, "centre_eV": -2.76, "lower_mark_eV": null, "upper_mark_eV": -1.0}, "P 3p": {"electrons_per_atom": 2.8, "centre_eV": null, "lower_mark_eV": null, "upper_mark_eV": -3.7}, "S 3p": {"electrons_per_atom": 4.5, "centre_eV": -2.79, "lower_mark_eV": -5.9, "upper_mark_eV": -0.6}}, "shares_within_0.3_eV_of_the_valence_band_top_percent": {"S 3p": 78, "Ag 4d": 14, "Ti 3d": 3, "P 3p": 1, "the rest": 3}, "shares_within_0.3_eV_of_the_conduction_band_bottom_percent": {"Ti 3d": 82, "S 3p": 13, "Ag 4d": 1, "the rest": 5}, "shares_of_the_highest_filled_state_percent": {"S 3p": 75, "Ag 4d": 19, "Ti 3d": 1, "P 3p": 1, "the rest": 3}, "shares_of_the_lowest_empty_state_percent": {"Ti 3d": 84, "S 3p": 10, "the rest": 6}}, "ground_state": {"method": "r²SCAN+rVV10", "program": "our DFT code", "energy_above_hull_meV_per_atom": 9, "magnetic_order": "none"}, "notes_on_the_results": {"notes": ["Part of P 3p lies far down, among the s bands, which pull its lower mark down to −13.3 eV, and can pull its centre too, which comes out at −7.96 eV, so neither is given as a value.", "Part of Ti 3d lies far down, among the s bands, which pull its lower mark down to −7.6 eV, so that isn't given as a value."]}, "run_times": {"this_property": ["Our DFT code, r²SCAN+rVV10 single point with density of states (32 atoms, 75 k-points, 288-point k-mesh for the density of states): 2.4 min on 16 vCPUs (AMD EPYC)."]}}